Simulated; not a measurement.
{"film": "amorphous In–Ga–Zn oxide (In:Ga:Zn = 10:1:1)", "defect": "a doubly ionised oxygen vacancy", "series": "Oxygen vacancies in whole cells of amorphous In–Ga–Zn oxides, from film to film", "method": "Plane-wave PAW DFT in our DFT code, at the one k-point (¼, ¼, ¼) and at the film's own fixed lattice. r²SCAN found the structures, with the middle of a smooth cutoff at 330 eV in the searches and then at 540 eV. HSE06, DD-PBE0 and HISS are single points at those structures, at 510 eV. DD-PBE0 has 1/ε∞ = 0.25 of exact exchange, by the film's calculated ε∞, and HISS is a double range-separated hybrid. An even number of electrons was relaxed without spin, and then tested for a lower magnetic state in r²SCAN, but not in the hybrids. \"HSE06, relaxed\" has each structure converged again in HSE06. The search alone was at the k-point (½, ½, ½). A site is named by the metals about its O in the perfect film. A vacancy's site is the O's place that is left over when all O are matched to those by the least movement. The vacancy was relaxed at every O, and again with each near O halfway into it. Further starts came from a learned potential, which relaxed nine hard shakes at every O, and annealed the 16 lowest sites for 16 ps at up to 900 K. The neutral vacancy was relaxed at every O and about the lowest ionised forms, with metals drawn together, but had no anneal of its own, which may raise the level. A neutral form counts only if it keeps its electrons, though one that gives them to the conduction band may lie lower. A minimum or a hop wasn't kept if its atoms that move over 0.5 Å (16 or more, for a neutral form) form a chain across the cell, and so join their own images. A glass can relax for good when it's disturbed. So at low or limiting minima the defect was undone and the film relaxed, and any gain of over 0.05 eV was added back there, and at each minimum that is nearer to that film than to the first. That test can miss a gain, so a low site may still owe some of its depth to one. It can also find a gain that a form hadn't taken, which puts that form too high. A vacancy's O was put back in its own place and in other holes, 24 of them for the lowest sites. Hops between those minima were then tried in rounds, the likeliest to carry the flow first, by nudged elastic bands, and each saddle was converged and relaxed down both sides. It gets the lesser of their gains, and lies no lower than either. A converged elastic band also joins its own ends, at its top, and a low one that failed to was run longer, with twice the images. A band can step over a narrow saddle or a gain, or pass through a minimum or a hop that spans the cell, and so may join its ends too low. A minimum's chain across the cell was counted from the first film. But once the search had ended, up to two refused minima of charge +2 were tested further, if they lay over 0.05 eV under the lowest and had no chain as counted from a film that had relaxed for good. Each was kept if it stayed that low after more tests for a gain, and also after allowing for its change against plain vacancies in a cell four times as large. A gain that those tests found was also added back at any kept minimum that is nearer to its film than to every earlier one. The long-range barrier is the top of the lowest way that was found from a site to its own periodic image, over the cell's lowest site, without the zero-point energy. The diffusivity D is that of one defect in equilibrium on the whole periodic network, as the mean of three axes. The search aims at the lowest way in any direction, so D is often that of one channel, which repeats from cell to cell. Rates are from harmonic transition-state theory with quantum modes and no thermal expansion, times Skodje and Truhlar's tunnelling factor for a parabolic barrier. A prefactor is one saddle's rate divided by exp(−barrier/kT), so it includes the zero-point energy, which the barrier leaves out. Every method's rate has r²SCAN's prefactor, in which any other mode within 15 cm⁻¹ of zero counts as 15. The modes are the whole cell's, at the search's settings. A site's share of the time includes its vibrations' free energy, and a rate from the lowest site counts only for that site's share. Only the sites and saddles that matter most were converged at 540 eV, and have their own hybrids and modes. The rest keep the search's energies, moved as those moved on average, though a hybrid can reorder them by a few tenths of an eV. A linear fit of ours, of the hybrids' energies to interatomic distances, then picked any further minima of charge +2 that a hybrid might put under the lowest, and up to three of those were converged too. One was passed over if it lay in another relaxed film, or if its own or a neighbour's undoing showed a gain in r²SCAN, or by that fit one of over half its depth in a hybrid. No value is the fit's. It also picked saddles to converge, where their assumed heights made a hybrid's way across seem too low or too high. A step's free energy is never taken as lower than that of either end. Where unconverged minima more than halved D in that way, the weightiest were converged too. A missed hop would make D too low, and a missed deeper site too high. A real film also has rarer and deeper sites than one cell, and other defects that trap, so fewer defects should move more slowly there. A formation energy has the Fermi level at the same method's conduction edge, with the atoms at rest, counts O from ½O₂ and H from ½H₂, and has Kumagai and Oba's correction for a charge's images, as the mean over the cell's converged structures at that charge. The level is the Fermi level at which the lowest forms that were found at the two charges tie, wherever they lie in the cell. It's counted from that edge, so one in the gap is negative. D is the vacancy's, as the net flow of O that it carries, and not a tracer's. D at the edge is for the Fermi level at the conduction edge, if the ionised vacancy freely becomes the cell's lowest neutral one, which is assumed not to move. That one's hops would raise it, and a lower neutral form would lower it. It leaves out the charge +1, and the change in vibrations between those two. In, Ga and Zn count as bonded to O within 2.65, 2.35 and 2.5 Å, and to H within 2.45, 2.2 and 2.25. A bond to O is broken or made if it passes that by 0.15 Å on both sides.", "film's_making": "The film is modelled by 7 cubic, periodic and stoichiometric cells of 177 atoms, with no surface and no hydrogen of their own. A learned potential cooled each from a melt, at 30 K/ps from 1,900 to 700 K, at no pressure. Most compositions were cooled more slowly, but those like this one then tend to crystallise. 1 more of this film's cells was dropped for beginning to crystallise. r²SCAN relaxed the cells to zero pressure, though a cube keeps a shear stress of about 1 GPa, and aged them: it put a vacancy (neutral, and +2) or a proton at each O, or a hydride beside each metal atom, relaxed, undid that and relaxed again, and kept any form that was over 0.04 eV lower with no O–O or metal–metal bond. A wider search can still find lower ones. A sputtered or ALD film isn't made so, and its structure may differ.", "known_errors": "An ionised vacancy's change fills much of so small a cell, so one cell's figures are rough. In six cells of different compositions, r²SCAN's search went on with more starts at every O, about 65% more hops and a longer anneal at 1,000 K. That found a lower way across in three, by 0.10 to 0.32 eV, and moved the barrier by 0.13 eV (root mean square; 9%) and D at 300 °C by 0.9 of a decade. In 12 cells the lowest site and the two weightiest saddles were converged again in a cell eight times as large, in r²SCAN at the lower cutoff and with no new search. The heights of 19 saddles moved by 0.27 eV (root mean square; 19% of the mean barrier), and by up to 0.8, while 5 didn't converge. None of those cells was of lowered density. A minimum that is nearer to several relaxed films than to the first takes the greatest of their gains, which may be too much. At the search's own sites every method takes r²SCAN's gain, which the lowest has in about a third of the cells. Some of a site's depth in a hybrid may be a gain of the film's that r²SCAN lacks. The remaining tests were of single hops in such films. At the full cutoff and with opposite finite differences, 12 hops' r²SCAN prefactors moved by 0.08 of a decade (root mean square; 20%), but the harmonic approximation itself wasn't tested. At the same structures, 31 r²SCAN barriers differed in VASP by 0.05 eV (root mean square; 6%). Against the RPA at the same structures, 36 barriers of defects with H were on average 12% lower in r²SCAN, and 7 to 8% in HSE06 and DD-PBE0, while HISS's scattered by 12%. For 24 of bare vacancies, the root mean square difference was 5% in HSE06 and DD-PBE0, 10% in r²SCAN and 14% in HISS.", "lab_check": "We found no measured barrier or rate that is known to be this defect's, so these values are unchecked. Models of films' anneals and transistors' drift that were built on like calculations have missed their tests against measurements.", "cell": {"name": "cell 5", "atoms": "In60 Ga6 Zn6 O105", "side_Å": 13.35, "film's_density_g/cm³": 6.57, "defects_per_cm³": "4e+20"}, "search": "755 relaxations and 630 tried hops gave 449 minima and 281 saddles that were kept. Of those, 7 sites and 16 tops were converged at 540 eV and kept, which in r²SCAN at 300 °C have 99% of the defect's time and 83% of the resistance. The main ones are given.", "lowest_sites": [{"site": "O 125 (In4)", "film's_change": {"furthest_move": "In by 2.06 Å", "move_over_0.5_Å": "3 In, 7 O and 2 Ga", "bonds_broken": "7 In–O and 1 Ga–O", "bonds_made": "6 In–O"}, "over_the_lowest_eV": {"r²SCAN": 0.0, "HSE06": 0.1, "DD-PBE0": 0.09, "HISS": 0.39, "HSE06, relaxed": 0.12}, "share_of_the_defect's_time_in_r²SCAN": {"100 °C": "26%", "400 °C": "14%"}}, {"site": "O 125 (In4)", "film's_change": {"furthest_move": "In by 2.05 Å", "move_over_0.5_Å": "3 In, 7 O, 2 Ga and 1 Zn", "bonds_broken": "7 In–O, 1 Ga–O and 1 Zn–O", "bonds_made": "6 In–O and 1 Zn–O"}, "over_the_lowest_eV": {"r²SCAN": 0.04, "HSE06": 0.17, "DD-PBE0": 0.16, "HISS": 0.52}, "share_of_the_defect's_time_in_r²SCAN": {"100 °C": "52%", "400 °C": "44%"}, "notes": ["Converging it again in HSE06 moved an atom by 0.7 Å, to another structure, so that has no value."]}, {"site": "O 135 (In2Ga)", "film's_change": {"furthest_move": "In by 1.93 Å", "move_over_0.5_Å": "3 In, 9 O and 2 Ga", "bonds_broken": "9 In–O, 1 Ga–O and 1 Zn–O", "bonds_made": "8 In–O and 1 Ga–O"}, "over_the_lowest_eV": {"r²SCAN": 0.08, "HSE06": 0.13, "DD-PBE0": 0.11, "HISS": 0.33, "HSE06, relaxed": 0.12}, "share_of_the_defect's_time_in_r²SCAN": {"100 °C": "21%", "400 °C": "41%"}}, {"site": "O 164 (In3)", "film's_change": {"furthest_move": "In by 1.32 Å", "move_over_0.5_Å": "1 In, 5 O and 1 Zn", "bonds_broken": "3 In–O and 1 Zn–O", "bonds_made": "4 In–O and 1 Zn–O"}, "over_the_lowest_eV": {"r²SCAN": 0.14, "HSE06": 0.0, "DD-PBE0": 0.0, "HISS": 0.0, "HSE06, relaxed": 0.0}, "share_of_the_defect's_time_in_r²SCAN": {"100 °C": "0%", "400 °C": "0%"}}], "lowest_way_across_in_r²SCAN": {"steps": 14, "sites": "O 147 (In4), O 108 (In2Zn), O 125 (In4), O 135 (In2Ga), O 146 (In4), O 142 (In3), O 147 (In4), O 89 (In4), O 147 (In4)"}, "limiting_steps": [{"step": "O moves into the vacancy", "top": "a saddle", "sites": ["In2Ga", "In4"], "O_moves_Å": 2.23, "film's_change": {"furthest_move": "O by 2.23 Å", "move_over_0.5_Å": "5 O", "bonds_broken": "3 In–O", "bonds_made": "4 In–O and 1 Ga–O"}, "moving_O's_metals": "In at 2.03 Å (5 O), In at 2.14 Å (6 O), In at 2.18 Å (6 O)", "atoms_within_3.5_Å_of_the_moving_O_xyz": "O 0.00 0.00 0.00; In 0.81 0.01 -1.86; In 1.44 1.21 1.02; In -1.78 -0.52 1.13; O 0.43 0.39 2.64; O -0.59 -2.27 1.46; O -0.53 1.53 -2.39; O 2.09 1.79 -0.97; O 0.00 -1.92 -2.32; O -2.40 -1.72 -0.74; In -0.07 -3.11 -0.42; In -2.34 1.77 -1.32; O -3.06 1.03 0.55; O 3.07 -0.32 1.46; O 0.48 3.01 1.61; O 2.03 -2.80 -0.44", "imaginary_wavenumber_cm⁻¹": 58, "over_the_lowest_site_eV": {"r²SCAN": 1.28, "HSE06": 1.51, "DD-PBE0": 1.5, "HISS": 1.93, "HSE06, relaxed": 1.54}, "prefactor_from_r²SCAN's_lowest_site_THz": {"100 °C": 10.0, "200 °C": 9.2, "300 °C": 8.7, "400 °C": 8.4}, "share_of_the_network's_resistance_in_r²SCAN": {"100 °C": "21%", "400 °C": "28%"}}, {"step": "O moves into the vacancy", "top": "a saddle", "sites": ["In4", "In4"], "O_moves_Å": 1.67, "film's_change": {"furthest_move": "O by 1.67 Å", "move_over_0.5_Å": "3 O and 1 In", "bonds_broken": "2 In–O", "bonds_made": "4 In–O"}, "moving_O's_metals": "In at 2.07 Å (6 O), In at 2.10 Å (5 O)", "atoms_within_3.5_Å_of_the_moving_O_xyz": "O 0.00 0.00 0.00; In 0.67 0.28 1.94; In 0.49 0.51 -1.98; In -2.56 0.92 -0.26; O -1.34 1.51 -1.95; In 1.95 -2.01 -0.49; O -2.83 -1.07 0.46; O 1.89 1.99 -1.35; O 2.19 -1.43 1.64; O 1.04 -1.50 -2.54; O -0.60 -1.43 2.81; O 2.30 1.72 1.51; O -0.79 1.28 3.06; Ga -2.06 -2.10 1.85; O 3.24 -0.49 -1.21", "imaginary_wavenumber_cm⁻¹": 155, "over_the_lowest_site_eV": {"r²SCAN": 1.26, "HSE06": 1.24, "DD-PBE0": 1.24, "HISS": 1.37, "HSE06, relaxed": 1.29}, "prefactor_from_r²SCAN's_lowest_site_THz": {"100 °C": 4.2, "200 °C": 5.0, "300 °C": 5.5, "400 °C": 5.8}, "share_of_the_network's_resistance_in_r²SCAN": {"100 °C": "18%", "400 °C": "10%"}, "sets_the_barrier_in": ["HSE06, relaxed"]}, {"step": "O moves into the vacancy", "top": "a saddle", "sites": ["In4", "In4"], "O_moves_Å": 1.77, "film's_change": {"furthest_move": "O by 1.77 Å", "move_over_0.5_Å": "1 O and 1 In", "bonds_broken": "1 In–O", "bonds_made": "3 In–O"}, "moving_O's_metals": "In at 2.05 Å (5 O), In at 2.12 Å (5 O)", "atoms_within_3.5_Å_of_the_moving_O_xyz": "O 0.00 0.00 0.00; In 0.51 0.20 1.98; In 0.40 0.25 -2.06; O -1.48 1.12 -2.09; In -2.73 0.70 -0.37; O 1.86 1.66 -1.41; O -0.60 -1.55 2.52; O 2.20 1.47 1.51; In 1.16 2.87 0.25; O -2.81 -1.33 0.23; In 1.65 -2.53 -0.84; O 0.85 -1.80 -2.63; O 3.03 -0.97 -1.11; O -0.91 1.12 3.15", "imaginary_wavenumber_cm⁻¹": 154, "over_the_lowest_site_eV": {"r²SCAN": 1.3, "HSE06": 1.27, "DD-PBE0": 1.27, "HISS": 1.4, "HSE06, relaxed": 1.28}, "prefactor_from_r²SCAN's_lowest_site_THz": {"100 °C": 11.0, "200 °C": 13.0, "300 °C": 15.0, "400 °C": 16.0}, "share_of_the_network's_resistance_in_r²SCAN": {"100 °C": "16%", "400 °C": "7%"}, "sets_the_barrier_in": ["r²SCAN", "HSE06", "DD-PBE0"]}, {"step": "the film rearranges about the defect", "top": "a saddle", "sites": ["In4"], "O_moves_Å": 0.34, "film's_change": {"furthest_move": "In by 1.94 Å", "move_over_0.5_Å": "2 In and 3 O", "bonds_broken": "4 In–O and 1 Ga–O", "bonds_made": "6 In–O"}, "moving_O's_metals": "In at 2.16 Å (5 O), In at 2.19 Å (5 O), In at 2.39 Å (6 O), In at 2.40 Å (5 O)", "atoms_within_3.5_Å_of_the_moving_O_xyz": "O 0.00 0.00 0.00; In 2.05 -0.41 -0.56; In -1.21 -0.73 1.68; In -1.79 1.31 -0.88; In 0.69 1.90 1.29; O 0.16 0.43 2.80; O -0.44 2.85 -0.17; O -2.67 0.60 1.05; In -0.18 -2.85 -0.96; O 2.61 1.42 0.58; O -1.90 -2.37 0.45; O 0.56 -1.52 -2.67; O 1.74 -2.57 -0.33; O 2.28 -1.07 2.09; O -1.11 1.16 -2.88", "imaginary_wavenumber_cm⁻¹": 45, "over_the_lowest_site_eV": {"r²SCAN": 1.28, "HSE06": 1.26, "DD-PBE0": 1.25, "HISS": 1.41, "HSE06, relaxed": 1.3}, "prefactor_from_r²SCAN's_lowest_site_THz": {"100 °C": 0.27, "200 °C": 0.34, "300 °C": 0.38, "400 °C": 0.4}, "share_of_the_network's_resistance_in_r²SCAN": {"100 °C": "1%", "400 °C": "1%"}, "sets_the_barrier_in": ["HISS"]}], "long-range_barrier_eV": {"r²SCAN": 1.29, "HSE06": 1.27, "DD-PBE0": 1.27, "HISS": 1.41, "HSE06, relaxed": 1.28}, "its_range_across_methods": {"eV": 0.14, "percent_of_their_mean": 11}, "that_barrier_plus_the_lowest_site's_formation_energy_eV": {"r²SCAN": 2.34, "HSE06": 2.35, "DD-PBE0": 2.97, "HISS": 3.36, "HSE06, relaxed": 2.41}, "plainly_relaxed_vacancies_over_the_lowest_site_in_r²SCAN_eV": {"least": 0.14, "median": 1.35}, "level_(+2/0)_between_the_lowest_forms,_from_the_conduction_edge_eV": {"r²SCAN": 0.54, "HSE06": 0.41, "DD-PBE0": 0.1, "HISS": 0.2, "HSE06, relaxed": 0.38}, "diffusivity": {"100 °C": {"log10_of_D_in_cm²/s": {"r²SCAN": -19.4, "HSE06": -18.9, "DD-PBE0": -19.0, "HISS": -19.9, "HSE06, relaxed": -19.5}, "range_in_decades": 1.0, "log10_of_D_at_the_edge": "the same"}, "200 °C": {"log10_of_D_in_cm²/s": {"r²SCAN": -15.9, "HSE06": -15.7, "DD-PBE0": -15.7, "HISS": -16.0, "HSE06, relaxed": -16.0}, "range_in_decades": 0.4, "log10_of_D_at_the_edge": "the same"}, "300 °C": {"log10_of_D_in_cm²/s": {"HSE06": -13.5, "HISS": -13.5, "HSE06, relaxed": -13.8}, "range_in_decades": 0.3, "log10_of_D_at_the_edge": "the same"}, "400 °C": {"log10_of_D_in_cm²/s": {"r²SCAN": -12.0, "HSE06": -12.0, "DD-PBE0": -12.0, "HISS": -11.9, "HSE06, relaxed": -12.2}, "range_in_decades": 0.3, "log10_of_D_at_the_edge": "the same"}}, "Arrhenius_fit_of_D": {"activation_energy_eV": {"r²SCAN": 1.23, "HSE06": 1.16, "DD-PBE0": 1.16, "HISS": 1.34, "HSE06, relaxed": 1.2}, "log10_of_D0_in_cm²/s": {"r²SCAN": -2.8, "HSE06": -3.3, "DD-PBE0": -3.3, "HISS": -1.8, "HSE06, relaxed": -3.2}}, "notes": ["In the search, the defect was undone at 65 minima of charge +2, and gains of up to 0.53 eV were added back at 10 of all 449.", "Of the minima that the fit picked, 1 was passed over for a likely gain of the film's, which wasn't added back.", "At 1 of the converged sites and tops the run in relaxed HSE06 failed or moved away, so the HSE06 single point stands in, plus the others' mean change on relaxing.", "In r²SCAN the level rests on a shallow neutral vacancy, whose electrons the band would probably take in a larger cell."], "run_times": ["rough r²SCAN relaxations of a search, in our DFT code, 198 runs (177 atoms): 50 to 2,088 s each on 4 vCPUs (AMD EPYC, Intel Xeon).", "rough r²SCAN searches for saddles, from guesses or nudged elastic bands, with their descents, in our DFT code, 436 runs (176 atoms): 78 to 6,261 s each on 4 vCPUs (AMD EPYC, Intel Xeon).", "rough r²SCAN relaxations of a search, in our DFT code, 6 runs (177 atoms): 192 to 340 s each on 8 vCPUs (AMD EPYC, Intel Xeon).", "r²SCAN relaxation and single point, in our DFT code, 7 runs (176 atoms): 177 to 698 s each on 8 vCPUs (AMD EPYC, Intel Xeon).", "single points in HSE06, DD-PBE0, HISS, with the search for lower states, in our DFT code, 23 runs (176 atoms): 43 to 65 s each on one H100.", "HSE06 relaxation and single point, in our DFT code, 7 runs (176 atoms): 24 to 36 s each on one H100.", "the whole cell's rough r²SCAN force constants, by finite differences, in our DFT code, 23 runs (176 atoms): 149 to 210 s each on one H100.", "r²SCAN saddle search and single point, in our DFT code, 16 runs (176 atoms): 232 to 886 s each on 8 vCPUs (AMD EPYC, Intel Xeon).", "HSE06 saddle search and single point, in our DFT code, 16 runs (176 atoms): 32 to 64 s each on one H100.", "the molecule O₂ in each method, in our DFT code (2 atoms): 82 s on one H200."]}